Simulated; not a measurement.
{"formula": "Ca3InN3", "space_group": "P2_1/c", "property": "orbital make-up of the electronic states", "method": {"name": "r²SCAN, with Löwdin's projections of the states", "program": "our DFT code", "known_error": "In our tests on 61 crystals, our DFT code and VASP agreed within 0.05 eV on a centre and 1 point on a share nine times in ten, but another choice of orbitals often changes a share by 10 to 60% of itself, and typically moves a centre by 0.1 eV, or by 0.3 for an early metal's d and 0.7 for a metal's p."}, "notes": ["Our DFT code projects the states on free atoms' orbitals, made orthogonal by Löwdin's method, and our own script averages over energy, so counts and shares are approximate.", "A shell's centre is the mean energy of the middle 80% of its filled states, over all its element's atoms, and its marks are the means around their 10% and 90% points. Its count includes its share of the bonds, so a formally empty shell has one too.", "Energies are from the valence-band top, and states are counted down to −12 eV, or −17 for In 5s. A shell may have gaps between its marks, so its centre is a mean and needn't be a level. Weight in a distant band can pull a mark far out, and the centre too.", "The shares of the highest filled and the lowest empty state are means over any states that are degenerate with them. Those within 0.3 eV can differ, since a flatter band nearby can outweigh that state.", "The empty d shell of Ca is projected on for the shares, and not for the counts.", "The d shell of Ca is wide enough to take in part of the neighbours' states, so its weight in the filled states can be too high.", "These states are calculated without spin–orbit coupling, which would split In 5p.", "The remaining notes are on the crystal's structure and ground state.", "The gap in r²SCAN is typically 20 to 30% too narrow, by our tests."], "caution": "Some of these results are doubtful; see the notes after them.", "structure": {"cell": {"a": 7.11, "b": 6.121, "c": 10.67, "beta": 89.69}, "sites": [["Ca", "4e", 0.1274, 0.1658, 0.1691], ["Ca", "4e", 0.3581, 0.7716, 0.8188], ["Ca", "4e", 0.4008, 0.2565, 0.9373], ["In", "4e", 0.148, 0.6373, 0.065], ["N", "4e", 0.1181, -0.0046, 0.3673], ["N", "4e", 0.2883, 0.5667, 0.5277], ["N", "4e", 0.3721, 0.06, 0.6579]], "relaxed_in": "r²SCAN", "starting_structure": "a guess, made by putting other elements into another crystal's structure, and relaxing or resizing it with learned potentials"}, "values": {"filled_shells": {"In 5s": {"electrons_per_atom": 0.9, "centre_eV": -5.78, "lower_mark_eV": -13.1, "upper_mark_eV": -3.9}, "In 5p": {"electrons_per_atom": 1.4, "centre_eV": -3.43, "lower_mark_eV": -11.7, "upper_mark_eV": -1.2}, "N 2p": {"electrons_per_atom": 4.6, "centre_eV": -1.19, "lower_mark_eV": -3.2, "upper_mark_eV": -0.3}}, "shares_within_0.3_eV_of_the_valence_band_top_percent": {"N 2p": 84, "Ca 3d": 10, "In 5p": 1, "the rest": 5}, "shares_within_0.3_eV_of_the_conduction_band_bottom_percent": {"N 2p": 21, "In 5s": 7, "Ca 3d": 5, "In 5p": 3, "the rest": 65}, "shares_of_the_highest_filled_state_percent": {"N 2p": 88, "Ca 3d": 7, "In 5s": 1, "the rest": 4}, "shares_of_the_lowest_empty_state_percent": {"N 2p": 15, "In 5s": 7, "Ca 3d": 4, "In 5p": 2, "the rest": 72}}, "ground_state": {"method": "r²SCAN", "program": "our DFT code", "energy_above_hull_meV_per_atom": 51, "magnetic_order": "none"}, "notes_on_the_results": {"notes": ["What a shell has below the lowest energy that is counted, as in the 2s bands of N, O and F, is left out, so its count can be short. That limit may run through a band here, so the marks and centres of In 5p may depend on it.", "The rest of the states lies in shells that aren't named, such as most elements' outer s, or in no orbital, as between the atoms. At the conduction-band bottom it is so large that the named shells are a poor description. Most metals' empty p shells aren't projected on, so their neighbours' counts and shares take in part of that weight.", "The remaining notes are on the crystal's structure and ground state.", "The crystal's relaxation moved far from the starting structure.", "Learned potentials relaxed some other structures of this formula and put them higher, and DFT didn't calculate them, so one may still be lower."]}, "run_times": {"this_property": ["Our DFT code, r²SCAN single point with density of states, 2 runs (28 atoms, 48 k-points, 432-point k-mesh for the density of states): 2.0 to 2.2 min each on 16 vCPUs (Intel Xeon).", "Of these, the runs added for the analysis of the shells (methods run: r²SCAN) used 33 vCPU-minutes.", "Of these, the runs added for the analysis of the band edges (methods run: r²SCAN) used 35 vCPU-minutes.", "A calculation may also rest on runs that weren't added for it."]}}